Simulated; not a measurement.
{"formula": "Y3CSe2", "space_group": "Fddd", "property": "plasma frequency and Fermi velocity", "method": {"name": "r²SCAN", "program": "The DFT code and BoltzTraP2 26.3.1", "known_error": "In our tests on 28 metals, its plasma frequencies missed the measured ones by 13% in the median and were mostly too high, most of all in the magnets Fe and FeSn, at 1.7 and 2.6 times the measured."}, "notes": ["BoltzTraP2 interpolated the bands from 198 irreducible k-points. The sums over the Fermi surface are at 300 K, without spin–orbit coupling. The plasma frequency is Drude's, unscreened. All electrons are taken to have one mean free path λ, which isn't calculated. Correlations that make electrons heavier are left out."], "caution": "The crystal's structure or ground state is in some doubt; see the notes after the results.", "structure": {"origin_choice": 2, "cell": {"a": 7.957, "b": 11.122, "c": 23.209}, "sites": [["Y", "16e", 0.3335, 0.125, 0.125], ["Y", "32h", 0.106, 0.3569, 0.2159], ["C", "16g", 0.125, 0.125, 0.041], ["Se", "16g", 0.125, 0.125, 0.3788], ["Se", "16g", 0.125, 0.125, 0.5456]], "relaxed_in": "r²SCAN", "starting_structure": "a guess, made by putting other elements into another crystal's structure, and relaxing or resizing it with learned potentials"}, "values": {"plasma_frequency_eV": 3.07, "rms_fermi_velocity_1e5_m_per_s": 5.34, "resistivity_times_mean_free_path_1e-16_ohm_m2": 29.8, "lowest_plasma_frequency_eV": 2.79, "highest_plasma_frequency_eV": 3.26, "resistivity_times_mean_free_path_along_best_axis_1e-16_ohm_m2": 26.3, "resistivity_times_mean_free_path_along_worst_axis_1e-16_ohm_m2": 39.6}, "ground_state": {"method": "r²SCAN", "program": "dft", "energy_above_hull_meV_per_atom": 0, "magnetic_order": "none"}, "notes_on_the_results": {"notes": ["The plasma frequency is 3.26 eV along b, 3.14 along a and 2.79 along c, with a root mean square of 3.07. On their own k-mesh, these sums have 0.27 states per eV and atom at the Fermi level.", "The resistivity times λ is 26.3 × 10⁻¹⁶ Ω m² along b, 26.7 along a and 39.6 along c, with a harmonic mean of 29.8.", "The remaining notes are on the crystal's structure and ground state.", "Learned potentials relaxed some other structures of this formula and put them higher, and DFT didn't calculate them, so one may still be lower."]}, "run_times": {"this_property": ["r²SCAN single point with band energies, 5 runs (24 atoms, 96 k-points): from 25 s (bands at 37 k-points) to 82 s (bands at 320 k-points) on 16 vCPUs, summing to 5.0 min.", "BoltzTraP2, band interpolation and Boltzmann transport, 3 runs (24 atoms, 8 bands): from 3 s (37 irreducible k-points) to 4 s (77 irreducible k-points) on 4 vCPUs (Intel Xeon), summing to 10 s.", "Together these used 80 vCPU-minutes."]}}